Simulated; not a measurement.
{"formula": "Fr2TlAgI6", "space_group": "Fm-3m", "property": "plasma frequency and Fermi velocity", "method": {"name": "r²SCAN+rVV10", "program": "The DFT code and BoltzTraP2 26.3.1", "known_error": "In our tests on 28 metals, its plasma frequencies missed the measured ones by 13% in the median and were mostly too high, most of all in the magnets Fe and FeSn, at 1.7 and 2.6 times the measured."}, "notes": ["BoltzTraP2 interpolated the bands from 897 irreducible k-points. The sums over the Fermi surface are at 300 K, without spin–orbit coupling. The plasma frequency is Drude's, unscreened. All electrons are taken to have one mean free path λ, which isn't calculated. Correlations that make electrons heavier are left out.", "The remaining notes are on the crystal's structure and ground state.", "Nearly all the compounds of Fr from which the hull is built are copies of like elements' compounds, so a missing competing phase is likelier than usual.", "r²SCAN+rVV10 puts Cu's and Ag's filled d levels too high, so such a compound's gap is typically 1 to 2 eV too narrow, and can close."], "values": {"plasma_frequency_eV": 1.65, "rms_fermi_velocity_1e5_m_per_s": 3.76, "resistivity_times_mean_free_path_1e-16_ohm_m2": 74.6}, "structure": {"cell": {"a": 11.898}, "sites": [["Fr", "8c", 0.25, 0.25, 0.25], ["Tl", "4a", 0, 0, 0], ["Ag", "4b", 0.5, 0.5, 0.5], ["I", "24e", 0.2546, 0, 0]], "relaxed_in": "r²SCAN+rVV10", "starting_structure": "a guess, made by putting other elements into another crystal's structure, with its cell estimated from like compounds, by learned potentials and a fit to DFT's volumes"}, "ground_state": {"method": "r²SCAN+rVV10", "program": "dft", "energy_above_hull_meV_per_atom": 9, "magnetic_order": "none"}, "notes_on_the_results": {"notes": ["On their own k-mesh, these sums have 0.31 states per eV and atom at the Fermi level."]}, "run_times": {"this_property": ["r²SCAN+rVV10 single point with band energies (10 atoms, 5×5×5 k-mesh, bands at 16 k-points): 43 s on 4 vCPUs (Intel Xeon).", "r²SCAN+rVV10 single point with band energies, 10 runs (10 atoms, 5×5×5 k-mesh): from 20 s (bands at 29 k-points) to 2.7 min (bands at 897 k-points) on 16 vCPUs (Intel Xeon), summing to 13 min.", "BoltzTraP2, band interpolation and Boltzmann transport, 6 runs (10 atoms, 5 bands): from 3 s (145 irreducible k-points) to 17 s (897 irreducible k-points) on 4 vCPUs (AMD EPYC), summing to 40 s.", "Together these used 3.5 vCPU-hours."]}}